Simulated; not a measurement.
{"subject": "Segregation of Nb to the (10-13)[1-210] symmetric tilt boundary of Ru (hcp)", "series": ["Guests at the (10-13)[1-210] symmetric tilt boundary of Ru (hcp), in which the guest changes", "Nb at the grain boundaries of Ru (hcp), in which the boundary changes", "Nb at the (10-13)[1-210] symmetric tilt boundary of hcp metals, in which the host changes"], "method": "Plane-wave PAW r²SCAN, at a cutoff of 450 eV, with no spin–orbit coupling, zero-point energy or entropy. The periodic cell has 132 sites and one guest for every 0.67 nm² of the boundary, 8.1 Å from its images. Its size is fixed, and its second boundary, whose atoms are held, is 13.5 Å away. The learned potential PET-MAD proposed forms at the boundary from 22 starts. r²SCAN relaxed 7 of those forms, mostly the likeliest to be lowest. The perfect crystal, in a cell of 96 sites, was searched likewise. The starts had the guest both on sites and in holes, and an atom that it replaces goes to the perfect crystal. A guest beside a vacancy wasn't tried, and a large one may lie lower there. Relaxations ran to 0.015 eV/Å, looser than the program's default, on 6 k-points with a Gaussian smearing of 0.25 eV. Each energy is a single point on 30 k-points, at a smearing of 0.15 eV, with a search for lower electronic states, extrapolated to no smearing. In those the program solves a few k-points and interpolates to the rest, which isn't its default, and the search's trials take a coarser mesh. The other cells' meshes are about as dense. The other methods are such single points on r²SCAN's lowest structures, scaled to their own volume of Ru: PBEsol (360 eV, lengths × 0.9954) and RPBE (360 eV, lengths × 1.0116). Neighbours are an element's atoms up to 1.25 times as far as its nearest. A segregation energy is a form's energy less that of the guest's lowest form in the perfect crystal, so a negative one means that the boundary binds it. Whether the guest would dissolve or precipitate isn't tested.", "known_errors": "In our tests on 14 cases in metals, twice the area moved the lowest segregation energy by 0.04 eV on average (6% of the mean size, and at most 0.20 eV), and the change in the work of separation by 0.05 eV on average (5% of the mean size, and at most 0.39 eV). Harder searches on other potentials found a form over 0.05 eV lower, in the bulk or at the boundary, in none of 40 random cases, and on the faces in 1 of 40.", "lab_check": "This sort missed its lab check, of segregation energies in metals. Differences between guests' enthalpies in one metal were off by 0.43 eV, or 139% of their measured size. The median of three of our higher-energy boundaries stood for a polycrystal. Ours is the lowest site's energy at 0 K, while a measurement is made hot, and averages over many sites.", "clean_boundary": {"method": "r²SCAN", "crystal": "hcp", "disorientation_deg": 62.47, "energy_J_m2": 0.772, "excess_volume_A": 0.11, "work_of_separation_J_m2": 5.85, "roomiest_hole_radius_A": 2.06, "roomiest_hole_radius_in_the_bulk_A": 1.89, "repeat_in_coincidence_cells": 1, "found_by": "A search of 1,768 trials on interatomic potentials, ranked by the learned PET-MAD, varied the grains' slide, the boundary's number of atoms and its repeat, at the crystal's composition. r²SCAN relaxed the lowest candidates, and this is the lowest of those that ended soundly, or the simplest that ties with it."}, "in_the_perfect_crystal": [{"form": "in place of Ru", "r²SCAN": {"site_without_the_guest": {"neighbours": "12 Ru at a mean 2.67 Å", "Voronoi_volume_A3": 13.5}, "guest_to_neighbours_A": {"Ru": [2.67, 2.67, 2.67, 2.67, 2.68, 2.68, 2.74, 2.74, 2.74, 2.74, 2.74, 2.74]}, "guest_Voronoi_volume_A3": 14.0, "largest_move_of_the_host_A": 0.04, "guest_Bader_charge_e": 1.32}}], "at_the_boundary": [{"form": "in place of Ru, on the plane (the roomiest site)", "such_places_per_nm2": 4.5, "r²SCAN": {"site_without_the_guest": {"neighbours": "12 Ru at a mean 2.73 Å", "Voronoi_volume_A3": 14.6}, "guest_to_neighbours_A": {"Ru": [2.73, 2.73, 2.74, 2.74, 2.75, 2.75, 2.75, 2.75, 2.81, 2.81, 2.81, 2.81]}, "guest_Voronoi_volume_A3": 15.2, "largest_move_of_the_host_A": 0.04, "guest_Bader_charge_e": 1.33, "segregation_energy_eV": -0.59}}, {"form": "in place of Ru, 1.3 Å from the plane", "such_places_per_nm2": 9.0, "r²SCAN": {"site_without_the_guest": {"neighbours": "12 Ru at a mean 2.69 Å", "Voronoi_volume_A3": 13.7}, "guest_to_neighbours_A": {"Ru": [2.63, 2.68, 2.69, 2.69, 2.69, 2.7, 2.73, 2.73, 2.74, 2.74, 2.82, 2.82]}, "guest_Voronoi_volume_A3": 14.2, "largest_move_of_the_host_A": 0.06, "guest_Bader_charge_e": 1.32, "segregation_energy_eV": -0.23}}, {"form": "in place of Ru, 1.3 Å from the plane", "such_places_per_nm2": 9.0, "r²SCAN": {"site_without_the_guest": {"neighbours": "11 Ru at a mean 2.65 Å", "Voronoi_volume_A3": 13.8}, "guest_to_neighbours_A": {"Ru": [2.5, 2.65, 2.67, 2.67, 2.7, 2.71, 2.73, 2.74, 2.74, 2.77, 2.77]}, "guest_Voronoi_volume_A3": 14.5, "largest_move_of_the_host_A": 0.07, "guest_Bader_charge_e": 1.29, "segregation_energy_eV": -0.17}}, {"form": "in place of Ru, 2.3 Å from the plane", "such_places_per_nm2": 9.0, "r²SCAN": {"site_without_the_guest": {"neighbours": "12 Ru at a mean 2.69 Å", "Voronoi_volume_A3": 13.7}, "guest_to_neighbours_A": {"Ru": [2.61, 2.69, 2.69, 2.72, 2.72, 2.73, 2.74, 2.74, 2.75, 2.75, 2.75, 2.76]}, "guest_Voronoi_volume_A3": 14.3, "largest_move_of_the_host_A": 0.06, "guest_Bader_charge_e": 1.3, "segregation_energy_eV": -0.15}}, {"form": "in place of Ru, 3.6 Å from the plane", "such_places_per_nm2": 9.0, "r²SCAN": {"site_without_the_guest": {"neighbours": "12 Ru at a mean 2.68 Å", "Voronoi_volume_A3": 13.6}, "guest_to_neighbours_A": {"Ru": [2.66, 2.66, 2.67, 2.68, 2.68, 2.7, 2.73, 2.73, 2.75, 2.76, 2.76, 2.76]}, "guest_Voronoi_volume_A3": 14.1, "largest_move_of_the_host_A": 0.04, "guest_Bader_charge_e": 1.31, "segregation_energy_eV": -0.04}}, {"form": "in place of Ru, 2.6 Å from the plane", "such_places_per_nm2": 9.0, "r²SCAN": {"site_without_the_guest": {"neighbours": "12 Ru at a mean 2.67 Å", "Voronoi_volume_A3": 13.5}, "guest_to_neighbours_A": {"Ru": [2.63, 2.63, 2.66, 2.68, 2.68, 2.69, 2.73, 2.73, 2.74, 2.75, 2.8, 2.8]}, "guest_Voronoi_volume_A3": 14.0, "largest_move_of_the_host_A": 0.07, "guest_Bader_charge_e": 1.32, "segregation_energy_eV": 0.03}}, {"form": "in place of Ru, on the plane (the tightest site)", "such_places_per_nm2": 4.5, "r²SCAN": {"site_without_the_guest": {"neighbours": "12 Ru at a mean 2.67 Å", "Voronoi_volume_A3": 13.4}, "guest_to_neighbours_A": {"Ru": [2.65, 2.65, 2.65, 2.65, 2.65, 2.65, 2.75, 2.75, 2.75, 2.75, 2.75, 2.75]}, "guest_Voronoi_volume_A3": 13.9, "largest_move_of_the_host_A": 0.05, "guest_Bader_charge_e": 1.28, "segregation_energy_eV": 0.11}}], "lowest_form": {"segregation_energy_eV": {"r²SCAN": -0.59, "PBEsol": -0.6, "RPBE": -0.54}, "agreement": "The methods agree on the sign. In r²SCAN, PBEsol and RPBE the boundary binds the guest. They span 0.06 eV, or 10% of the largest."}, "cohesion": {"method": "The cell is parted at the weakest cut that was found for the clean boundary (others may be as weak) by 13 Å of vacuum, with a dipole correction, and relaxed. The change in the work of separation is the guest's energy on the faces less that in its lowest form at the boundary (Rice and Wang's measure), so a positive one strengthens it and a negative one embrittles it. This is ideal brittle parting, with no plasticity, and it matters only as far as the guest gathers there. r²SCAN relaxed 4 of the potential's forms on the faces.", "lab_check": "This sort passed its lab check, of the sign of a guest's effect on cohesion in metals. Most of those measurements are loose, and the size of the change is unchecked.", "doubts": ["Some of these results are doubtful; see the notes after them."], "with_the_guest_in_its_lowest_form_on_or_just_under_either_face": {"form": "in place of Ru, in the outermost plane of a face", "r²SCAN": {"site_without_the_guest": {"neighbours": "7 Ru at a mean 2.61 Å"}, "guest_to_neighbours_A": {"Ru": [2.56, 2.57, 2.57, 2.74, 2.74, 2.75, 2.75]}, "largest_move_of_the_host_A": 0.06, "guest_Bader_charge_e": 1.08, "change_in_work_function_eV": -0.2, "segregation_energy_eV": -0.52}, "change_in_work_of_separation_eV_per_guest": {"r²SCAN": 0.07, "PBEsol": 0.01, "RPBE": 0.15}, "at_this_coverage": {"r²SCAN": {"J_m2": 0.02, "percent_of_the_clean_work": 0.3}}, "agreement": "In r²SCAN and RPBE it raises the work of separation of the boundary. In PBEsol the value is within 0.05 eV of zero. They span 0.14 eV, or 93% of the largest."}, "with_the_guest_left_where_that_cut_finds_it": "the same form", "notes_on_the_results": {"doubts": ["In r²SCAN, on the faces, the cell without the guest is magnetic, which may be an artefact."]}}, "structure": {"about": "The lowest form at the boundary, relaxed in r²SCAN, in Å, from the guest outwards. The boundary is normal to z.", "cell": [[8.112, 0.0, 0.0], [4.056, 8.217, 0.0], [0.0, 0.0, 26.949]], "atoms": "Nb 0.00 0.00 0.00; Ru 0.00 2.42 -1.28; Ru 0.00 2.42 1.28; Ru 2.74 -0.11 0.00; Ru -2.74 -0.11 0.00; Ru -1.36 0.37 2.36; Ru -1.36 0.37 -2.36; Ru 1.37 0.37 2.36; Ru 1.37 0.37 -2.36; Ru -1.35 -2.06 -1.35; Ru -1.35 -2.06 1.35; Ru 1.35 -2.06 -1.35; Ru 1.35 -2.06 1.35; Ru -2.69 2.37 -1.26; Ru -2.69 2.37 1.26; Ru 2.69 2.37 1.26; Ru 2.69 2.37 -1.26; Ru 0.00 -3.86 0.00; Ru 0.00 -1.65 3.57; Ru 0.00 -1.65 -3.57; Ru 0.00 2.10 3.84; Ru 0.00 2.10 -3.84; Ru 4.06 0.36 2.32; Ru 4.06 0.36 -2.32; Ru -4.05 -2.04 -1.34; Ru -4.05 -2.04 1.34; Ru -2.71 -3.88 0.00; Ru -2.70 -1.64 3.59; Ru -2.70 -1.64 -3.59; Ru 2.71 -1.64 3.59; Ru 2.71 -1.64 -3.59; Ru 0.00 -4.10 2.61; Ru 0.00 -4.10 -2.61; Ru -2.71 2.11 3.85; Ru -2.71 2.12 -3.85; Ru 2.71 2.11 3.85; Ru 2.71 2.12 -3.85; Ru -1.35 0.11 5.02; Ru -1.35 0.11 -5.02; Ru 1.35 0.11 -5.02; Ru 1.35 0.11 5.02; Ru -2.69 -4.08 -2.64; Ru -2.69 -4.08 2.64; Ru -1.35 -3.65 4.83; Ru -1.35 -3.65 -4.83; Ru 1.35 -3.65 4.83; Ru 1.35 -3.65 -4.83; Ru 4.06 0.12 5.01; Ru 4.06 0.12 -5.01; Ru 0.00 -1.88 6.23; Ru 0.00 -1.88 -6.23; Ru -5.40 -3.88 0.00; Ru -1.35 2.56 6.04; Ru 1.35 2.56 6.04; Ru -1.35 2.56 -6.04; Ru 1.36 2.56 -6.04; Ru -2.70 -1.88 6.24; Ru -2.70 -1.88 -6.24; Ru 2.71 -1.88 6.24; Ru 2.71 -1.88 -6.24; Ru -5.41 -4.08 -2.64; Ru 0.00 0.56 7.25; Ru -5.41 -4.08 2.64; Ru 0.00 0.56 -7.25; Ru -4.05 -3.66 -4.83; Ru -4.05 -3.66 4.83; Ru 4.06 2.56 6.04; Ru 4.06 2.56 -6.04; Ru -2.70 0.56 7.26; Ru -2.70 0.56 -7.26; Ru 2.71 0.56 7.26; Ru 2.71 0.56 -7.26; Ru -1.35 -3.87 -7.45; Ru 1.35 -3.87 -7.45; Ru -1.35 -3.88 7.45; Ru 1.35 -3.88 7.45; Ru -1.35 -1.43 8.48; Ru 1.35 -1.43 8.48; Ru -1.35 -1.43 -8.48; Ru 1.35 -1.43 -8.48; Ru -1.35 2.33 8.66; Ru 1.35 2.33 8.66; Ru -1.35 2.33 -8.66; Ru 1.35 2.33 -8.66; Ru -4.05 -3.88 -7.44; Ru -4.05 -3.88 7.44; Ru -4.05 -1.43 8.48; Ru -4.05 -1.43 -8.48; Ru 4.06 2.33 8.66; Ru 4.06 2.34 -8.66; Ru 0.00 0.33 9.90; Ru 0.00 0.33 -9.90; Ru 0.00 -3.43 9.64; Ru 0.00 -3.43 -9.64; Ru -2.70 0.33 9.90; Ru -2.70 0.33 -9.90; Ru 2.70 0.33 9.90; Ru 2.70 0.33 -9.90; Ru -2.70 -3.43 9.64; Ru -2.70 -3.43 -9.64; Ru 0.00 2.77 10.86; Ru 0.00 2.77 -10.86; Ru 1.35 -1.69 11.15; Ru -1.35 -1.69 11.15; Ru 1.35 -1.69 -11.16; Ru -1.35 -1.69 -11.16; Ru 2.71 2.77 10.86; Ru 2.71 2.77 -10.86; Ru -5.41 -3.43 9.64; Ru -5.41 -3.43 -9.64; Ru -4.06 -1.69 11.15; Ru -4.06 -1.69 -11.16; Ru -1.35 0.71 12.14; Ru 1.35 0.71 12.14; Ru -1.35 0.71 -12.14; Ru 1.35 0.71 -12.14; Ru 5.41 2.77 10.86; Ru 5.41 2.77 -10.86; Ru 0.00 -3.70 12.22; Ru 0.00 -3.70 -12.22; Ru 4.06 0.71 12.14; Ru 4.06 0.71 -12.14; Ru -2.70 -3.70 12.22; Ru -2.70 -3.70 -12.22; Ru 0.00 -1.22 13.47; Ru 0.00 2.55 13.47; Ru -2.70 -1.22 13.47; Ru 2.71 -1.22 13.47; Ru -5.41 -3.70 12.22; Ru -5.41 -3.70 -12.22; Ru -2.70 2.55 13.47; Ru 2.71 2.55 13.47"}, "run_times": ["relaxations with the learned potential PET-MAD, which propose the guest's sites, 3 runs (96 to 132 atoms): 67 to 211 s each on 16 vCPUs (AMD EPYC, Intel Xeon).", "r²SCAN relaxation, 14 runs (96 to 132 atoms): 79 to 806 s each on 8 vCPUs (AMD EPYC, AMD EPYC 9755, Intel Xeon).", "r²SCAN single point, with a search for lower electronic states, in the DFT code, 2 runs (96 atoms): 659 to 1,856 s each on 8 vCPUs (AMD EPYC, Intel Xeon).", "PBEsol stresses of the perfect crystal, for its lattice, in the DFT code (2 atoms): 13 s on 16 vCPUs (AMD EPYC).", "PBEsol single point, with a search for lower electronic states, in the DFT code, 2 runs (96 atoms): 295 to 976 s each on 8 vCPUs (AMD EPYC, Intel Xeon).", "RPBE stresses of the perfect crystal, for its lattice, in the DFT code (2 atoms): 13 s on 16 vCPUs (AMD EPYC).", "RPBE single point, with a search for lower electronic states, in the DFT code, 2 runs (96 atoms): 255 to 671 s each on 8 vCPUs (AMD EPYC, Intel Xeon).", "r²SCAN single point, with a search for lower electronic states, in the DFT code, 8 runs (132 atoms): 791 to 3,040 s each on 16 vCPUs (AMD EPYC, Intel Xeon, Intel Xeon 6975P-C, Intel Xeon Platinum 8488C).", "PBEsol single point, with a search for lower electronic states, in the DFT code (132 atoms): 483 s on 16 vCPUs (AMD EPYC).", "PBEsol single point, with a search for lower electronic states, in the DFT code, 2 runs (132 atoms): 26 to 39 s each on one H200.", "RPBE single point, with a search for lower electronic states, in the DFT code (132 atoms): 389 s on 16 vCPUs (AMD EPYC).", "RPBE single point, with a search for lower electronic states, in the DFT code, 2 runs (132 atoms): 26 to 37 s each on one H200.", "r²SCAN relaxation, 3 runs (132 atoms): 325 to 555 s each on 16 vCPUs (AMD EPYC, AMD EPYC 9755).", "r²SCAN relaxation, 2 runs (132 to 133 atoms): 16 to 18 s each on one H100.", "r²SCAN single point, with a search for lower electronic states, in the DFT code (132 atoms): 282 s on one H200.", "r²SCAN single point, with a search for lower electronic states, in the DFT code, 2 runs (132 atoms): 231 to 368 s each on one H100.", "PBEsol single point, with a search for lower electronic states, in the DFT code (132 atoms): 35 s on one H100.", "RPBE single point, with a search for lower electronic states, in the DFT code (132 atoms): 43 s on one H100."]}